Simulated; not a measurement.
{"formula": "Gd2LuSbO7", "space_group": "Imma", "property": "magnetic ground state among collinear orders", "method": {"name": "r²SCAN", "program": "dft", "known_error": "On compounds whose moments are Gd's in our tests, it told rightly whether a magnet has a net moment or is an antiferromagnet in 74 of 88, and gave a net moment to 14 of the 68 antiferromagnets. Its competing phases and elements may have used any of our builds. Put on one zero, their energies agreed within 0.13 meV per atom in nine of ten, but about one magnetic run in fifty ended in another state."}, "notes": ["The moments are spins alone, and a site's is that within a sphere whose radius is about 0.4 of its atom's shortest bond.", "A label such as Gd1 counts that element's sites, in the structure's order.", "The values with spin–orbit coupling rest on a further run, with no atom moved and the spins started along c. All the others leave it out.", "The gap in r²SCAN is typically 20 to 30% too narrow, by our tests.", "With spin–orbit coupling a gap in r²SCAN is usually too narrow, so it needn't be nearer the real one than the gap without."], "caution": "Some of these results are doubtful; see the notes after them.", "structure": {"cell": {"a": 7.42, "b": 7.534, "c": 10.561}, "sites": [["Gd", "4a", 0, 0, 0], ["Gd", "4c", 0.25, 0.25, 0.25], ["Lu", "4d", 0.25, 0.25, 0.75], ["Sb", "4b", 0, 0, 0.5], ["O", "4e", 0, 0.25, 0.1309], ["O", "4e", 0, 0.25, 0.4388], ["O", "4e", 0, 0.25, 0.8592], ["O", "16j", 0.1964, 0.0225, 0.6247]], "relaxed_in": "r²SCAN", "starting_structure": "a guess, made by putting other elements into another crystal's structure, and relaxing or resizing it with learned potentials"}, "values": {"magnetic_order": "antiferromagnetic", "kind_of_order_is_decided_in_this_method": true, "net_moment_μB_per_formula_unit": 0.0, "site_moments_μB": {"Gd1": [6.87, -6.87], "Gd2": [6.84, -6.84]}, "with_spin_orbit": {"sizes_of_spin_moments_μB": {"Gd": 6.83}}, "without_it_on_the_same_k_points": {"sizes_of_spin_moments_μB": {"Gd": 6.86}}, "list_of_orders": [{"order": "spins opposed in all of the Gd2–Gd2 pairs at 3.71 Å, half of the Gd1–Gd2 pairs at 3.74 Å and none of the Gd1–Gd1 pairs at 6.45 Å", "energy_meV_per_magnetic_atom": -2.3}, {"order": "the ground state's order (spins opposed in all of the Gd2–Gd2 pairs at 3.71 Å, half of the Gd1–Gd2 pairs at 3.74 Å and all of the Gd1–Gd1 pairs at 6.45 Å)", "energy_meV_per_magnetic_atom": -2.3}, {"order": "spins opposed in half of the Gd2–Gd2 pairs at 3.71 Å, 3/4 of the Gd1–Gd2 pairs at 3.74 Å and half of the Gd1–Gd1 pairs at 6.45 Å", "energy_meV_per_magnetic_atom": -2.3}, {"order": "parallel spins", "energy_meV_per_magnetic_atom": 0}]}, "ground_state": {"method": "r²SCAN", "program": "dft", "energy_above_hull_meV_per_atom": 8}, "notes_on_the_results": {"notes": ["By their coarse meshes of k-points, the list's energies can be several meV off.", "Spins are opposed in all of the Gd2–Gd2 pairs at 3.71 Å and in half of the Gd1–Gd2 pairs at 3.74 Å. The spins form alternating (110) layers, 2.6 Å apart.", "This is the lowest state found from 11 collinear starts. The list's distances and energies, per Gd, are from rougher runs with fewer k-points, on the structure relaxed from parallel spins. With the full k-points, and relaxed only where that promised a gain, this state lies 2.3 meV per Gd below parallel spins. Relaxing this order promised next to no gain, so its structure is the one to which the parallel start relaxed. The list leaves out further states, from −2.3 up."]}}